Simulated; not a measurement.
{"material": "F-43m ThNiSn(110) on Cmcm YBO₃(100)", "family": "junctions of semiconductors and insulators", "design": {"substrate": "YBO3", "film": "ThNiSn", "fit": 1}, "method": "One abrupt interface between two stoichiometric slabs in vacuum, at 0 K, with the film strained to the substrate. Indices are on the axes of each space group's standard setting. Each crystal was relaxed beforehand in r²SCAN+rVV10 in VASP. The learned potential PET-MAD ranked its faces and endings, and with D3 chose the arrangement, and but for magnetic metals and some other magnets set the film's thinning and inner displacements and each slab's far face, which DFT holds as they are. r²SCAN+rVV10 in our DFT code (PAW, 480 eV, dipole correction) relaxed up to 6 Å on each side of the interface, and the same atoms of each slab alone, for up to three pairs of endings. The values are those of the pair with the highest work of separation less the cost of its two cuts, which is the potential's less what the bare slabs gain in DFT. Band edges are those of the unstrained bulk crystals in HSE06, plus any spin–orbit shift from r²SCAN in VASP, lined up by the atoms' potentials in each slab's middle, and followed to the interface along any field there.", "check_against_measurements": {"summary": "The valence offsets were compared with published measurements on 103 pairs, whatever face was measured, and the conduction offsets on 40, many of them derived from measured gaps. They were 0.91 and 0.93 eV off (root mean square). Half of the valence offsets were within 0.38 eV, but 19 missed by over 1 eV, and the worst by 3.9 eV. Sorted afterwards, those with a face that is said to be made neutral by a partly filled plane, or with a warning of a field, did no better than predicting no change, and those with a gap of over 6 eV were about 1.2 eV off. The work and the dipole are unchecked. About a fifth of the library was added after this comparison: most of its magnets, ordered alloys and semimetals, every crystal of over 24 atoms, and those with Pr, Nd or a noble gas.", "properties": {"valence offset": {"bar": "missed, with a mean error in a change of 0.92 eV, against a bar of 0.35 and 1.76 for predicting no change", "least_change_taken_as_resolved": "0.95 eV"}, "conduction offset": {"bar": "missed, with a mean error in a change of 0.70 eV, against a bar of 0.35 and 1.42 for predicting no change", "least_change_taken_as_resolved": "0.95 eV"}}}, "known_limit": "Our DFT code often warns that a k-mesh, which is shifted off Γ, lacks the crystal's symmetry. For 107 bulk crystals with that warning, the HSE06 gaps were within 0.1 eV of VASP's. Its effect on the slabs is untested.", "warnings": ["Only those faces of YBO₃ that have small cells were tried, so it may have one of lower energy.", "Nothing tests how far the two crystals would react in time, or whether this interface could be grown. Other faces, endings or oxygen contents can give very different values."], "caution": "Some of these results are doubtful; see the notes after them.", "substrate": {"formula": "YBO3", "space_group": "Cmcm", "lattice_lengths_A": [11.308, 6.519, 8.816], "face": "(100)", "cells_in_the_ending": 1, "outer_planes_before_relaxing": "Y₂O₄, B₂O₂ at 0.7 Å, Y₂B₂O₆ at 2.0 Å", "on_the_relaxed_bare_face": "each element's outermost atom lies at a depth of 0.0 Å for O, 0.3 Å for Y and 0.6 Å for B", "hse06_gap_eV": 7.12, "r2scan_rvv10_gap_without_spin_orbit_coupling_eV": 5.88, "spin_orbit_coupling_included": true, "bare_ionisation_energy_eV": 7.07, "bare_electron_affinity_eV": -0.05}, "film": {"formula": "ThNiSn", "space_group": "F-43m", "lattice_lengths_A": [6.542, 6.542, 6.542], "face": "(110)", "cells_in_the_ending": 1, "outer_planes_before_relaxing": "ThNiSn, ThNiSn at 2.3 Å", "on_the_relaxed_bare_face": "each element's outermost atom lies at a depth of 0.0 Å for Sn, 0.1 Å for Th and 0.4 Å for Ni", "note": "The lattice lengths are the unstrained crystal's, and the bare levels the strained film's.", "hse06_gap_eV": 0.23, "r2scan_rvv10_gap_without_spin_orbit_coupling_eV": 0.43, "spin_orbit_coupling_included": true, "bare_ionisation_energy_eV": 3.67, "bare_electron_affinity_eV": 3.44}, "fit": "2 cells of ThNiSn(110) on 1 of YBO₃(100), with [001] along [010], in 57.5 Å² and 180 atoms; the film is strained by −0.4% and −4.7% in the plane and +3.0% along its normal", "values": {"valence_offset_eV": 4.43, "conduction_offset_eV": -2.46, "work_of_separation_J_per_m2": 2.15, "shortest_distance_across_A": 2.48, "interface_dipole_eV": 1.03, "alignment": "straddling (type I), with the lower conduction edge in ThNiSn and the higher valence edge in ThNiSn"}, "standard_errors": {}, "definitions": {"valence_offset_eV": "The film's valence edge less the substrate's.", "conduction_offset_eV": "The film's conduction edge less the substrate's.", "work_of_separation_J_per_m2": "The energy to part the interface into two relaxed slabs, with the film still strained.", "shortest_distance_across_A": "The shortest distance between an atom of the substrate and one of the film.", "interface_dipole_eV": "How far joining raises the film's levels against the substrate's, from where a common vacuum level puts them."}, "search": ["the learned potential PET-MAD, with D3's dispersion, relaxed 32 placings, and has a work of separation of 2.15 J/m² for this one", "YBO₃ ends, before relaxing and in one cell of its face, in Y₂O₄, B₂O₂ at 0.7 Å, Y₂B₂O₆ at 2.0 Å", "ThNiSn ends, before relaxing and in one cell of its face, in ThNiSn, ThNiSn at 2.3 Å"], "other_endings": [], "bonding": "shortest distance across 2.48 Å (Th–O, the film's atom first); contacts within 1.17 times their covalent radii and 0.7 Å of both atoms' shortest: Th–O 7.0 per nm² at 2.48 Å, Th–B 3.5 per nm² at 2.95 Å, Ni–Y 3.5 per nm² at 3.01 Å, Sn–Y 7.0 per nm² at 3.24–3.28 Å", "structure": {"cell_A": [[6.519, 0.0, 0.0], [0.0, 8.816, 0.0], [0.0, 0.0, 60.48]], "symbols": "O O O O Y Y B B O O Y Y B B O O O O O O O O B B Y Y O O O O O O O O Y Y B B O O Y Y B B O O O O O O O O B B Y Y O O O O O O O O Y Y B B O O Y Y B B O O O O O O O O B B Y Y O O O O O O O O Y Y B B O O Y Y B B O O O O O O O O B B Y Y O O O O Th Ni Sn Th Ni Sn Th Ni Sn Th Ni Sn Th Ni Sn Th Ni Sn Th Ni Sn Th Ni Sn Th Ni Sn Th Ni Sn Th Ni Sn Th Ni Sn Th Ni Sn Th Ni Sn Th Ni Sn Th Ni Sn Th Ni Sn Th Ni Sn Th Ni Sn Th Ni Sn", "substrate_atoms": 120, "positions_from_the_learned_potential_A": [[4.48, 5.33, 7.87], [4.48, 7.89, 7.87], [2.04, 3.49, 7.87], [2.04, 0.92, 7.87], [6.52, 0.0, 8.2], [0.0, 4.41, 8.2], [1.79, 2.2, 8.44], [4.73, 6.61, 8.43], [0.22, 2.2, 8.61], [6.3, 6.61, 8.61], [3.26, 0.0, 9.67], [3.26, 4.41, 9.67], [0.53, 6.61, 9.91], [5.99, 2.2, 9.91], [4.06, 6.61, 9.81], [2.46, 2.2, 9.81], [1.22, 7.89, 9.91], [5.3, 0.93, 9.9], [5.3, 3.49, 9.91], [1.22, 5.34, 9.91], [6.16, 6.61, 11.08], [0.36, 2.2, 11.08], [4.64, 6.61, 11.21], [1.88, 2.2, 11.21], [6.52, 8.82, 11.83], [0.0, 4.41, 11.83], [2.23, 3.45, 11.83], [2.22, 0.96, 11.83], [4.29, 5.37, 11.83], [4.29, 7.85, 11.83], [1.03, 5.36, 13.53], [1.03, 7.86, 13.53], [5.49, 3.45, 13.53], [5.49, 0.95, 13.53], [3.26, 0.0, 13.59], [3.26, 4.41, 13.59], [5.13, 2.2, 14.15], [1.39, 6.61, 14.15], [3.63, 2.2, 14.28], [2.89, 6.61, 14.28], [0.0, 0.0, 15.52], [0.0, 4.41, 15.52], [3.76, 6.61, 15.52], [2.76, 2.2, 15.52], [0.77, 6.61, 15.52], [5.75, 2.2, 15.52], [4.47, 7.88, 15.52], [2.05, 0.94, 15.52], [2.05, 3.47, 15.52], [4.47, 5.34, 15.52], [2.89, 6.61, 16.75], [3.63, 2.2, 16.75], [1.39, 6.61, 16.88], [5.13, 2.2, 16.88], [3.26, 0.0, 17.44], [3.26, 4.41, 17.44], [5.49, 3.45, 17.5], [5.49, 0.95, 17.5], [1.03, 5.36, 17.5], [1.03, 7.86, 17.5], [4.29, 5.36, 19.19], [4.29, 7.86, 19.19], [2.23, 3.45, 19.19], [2.23, 0.95, 19.19], [0.0, 0.0, 19.24], [0.0, 4.41, 19.24], [1.87, 2.2, 19.8], [4.65, 6.61, 19.8], [0.37, 2.2, 19.94], [6.15, 6.61, 19.94], [3.26, 0.0, 21.17], [3.26, 4.41, 21.17], [0.5, 6.61, 21.17], [6.02, 2.2, 21.17], [4.03, 6.61, 21.17], [2.49, 2.2, 21.17], [1.21, 7.88, 21.17], [5.31, 0.94, 21.17], [5.31, 3.47, 21.17], [1.21, 5.34, 21.17], [6.15, 6.61, 22.4], [0.37, 2.2, 22.4], [4.65, 6.61, 22.54], [1.87, 2.2, 22.54], [0.0, 0.0, 23.1], [0.0, 4.41, 23.1], [2.23, 3.45, 23.15], [2.23, 0.95, 23.15], [4.29, 5.36, 23.15], [4.29, 7.86, 23.15], [1.04, 5.36, 24.89], [1.04, 7.86, 24.89], [5.47, 3.46, 24.86], [5.47, 0.95, 24.87], [3.26, 8.81, 24.86], [3.26, 4.41, 24.86], [5.11, 2.2, 25.46], [1.41, 6.61, 25.49], [3.6, 2.2, 25.6], [2.92, 6.61, 25.62], [0.01, 8.81, 26.84], [0.0, 4.41, 26.84], [3.76, 6.61, 26.85], [2.77, 2.2, 26.84], [0.78, 6.61, 26.87], [5.76, 2.2, 26.82], [4.46, 7.89, 26.9], [2.06, 0.93, 26.9], [2.06, 3.48, 26.89], [4.46, 5.33, 26.9], [2.88, 6.61, 28.06], [3.66, 2.2, 28.04], [1.41, 6.61, 28.21], [5.13, 2.2, 28.14], [3.26, 8.81, 28.75], [3.26, 4.41, 28.75], [5.53, 3.42, 28.83], [5.53, 0.99, 28.83], [1.02, 5.39, 28.9], [1.01, 7.83, 28.9], [3.18, 8.81, 52.46], [1.47, 6.6, 52.26], [6.44, 8.8, 52.61], [6.38, 6.6, 50.15], [4.68, 8.81, 50.14], [3.11, 2.2, 50.11], [3.1, 8.81, 47.74], [1.44, 2.19, 47.74], [6.34, 8.81, 47.74], [6.36, 6.6, 45.36], [4.69, 8.8, 45.36], [3.08, 6.6, 45.36], [3.1, 8.81, 42.98], [1.44, 6.6, 42.97], [6.34, 8.81, 42.97], [6.36, 6.6, 40.59], [4.69, 8.8, 40.59], [3.08, 6.6, 40.59], [3.1, 8.81, 38.21], [1.44, 6.6, 38.21], [6.34, 8.81, 38.21], [6.36, 6.6, 35.83], [4.69, 8.8, 35.82], [3.08, 6.6, 35.83], [3.11, 0.0, 33.49], [1.44, 6.6, 33.39], [6.39, 8.81, 33.37], [0.14, 6.61, 30.85], [4.62, 0.03, 31.38], [3.39, 6.6, 31.23], [3.18, 4.4, 52.46], [1.47, 2.19, 52.26], [6.44, 4.39, 52.61], [6.38, 2.19, 50.15], [4.68, 4.4, 50.14], [3.11, 6.6, 50.11], [3.1, 4.4, 47.74], [1.44, 6.6, 47.74], [6.34, 4.4, 47.74], [6.36, 2.2, 45.36], [4.69, 4.4, 45.36], [3.08, 2.2, 45.36], [3.1, 4.4, 42.98], [1.44, 2.19, 42.97], [6.34, 4.4, 42.97], [6.36, 2.2, 40.59], [4.69, 4.4, 40.59], [3.08, 2.2, 40.59], [3.1, 4.4, 38.21], [1.44, 2.19, 38.21], [6.34, 4.4, 38.21], [6.36, 2.2, 35.83], [4.69, 4.4, 35.82], [3.08, 2.2, 35.83], [3.12, 4.39, 33.49], [1.4, 2.2, 33.43], [6.39, 4.39, 33.37], [6.23, 2.2, 30.84], [4.62, 4.36, 31.37], [2.93, 2.2, 31.16]], "relaxed_positions_A": [[4.48, 5.33, 7.87], [4.48, 7.89, 7.87], [2.04, 3.49, 7.87], [2.04, 0.92, 7.87], [6.52, 0.0, 8.2], [0.0, 4.41, 8.2], [1.79, 2.2, 8.44], [4.73, 6.61, 8.43], [0.22, 2.2, 8.61], [6.3, 6.61, 8.61], [3.26, 0.0, 9.67], [3.26, 4.41, 9.67], [0.53, 6.61, 9.91], [5.99, 2.2, 9.91], [4.06, 6.61, 9.81], [2.46, 2.2, 9.81], [1.22, 7.89, 9.91], [5.3, 0.93, 9.9], [5.3, 3.49, 9.91], [1.22, 5.34, 9.91], [6.16, 6.61, 11.08], [0.36, 2.2, 11.08], [4.64, 6.61, 11.21], [1.88, 2.2, 11.21], [6.52, 8.82, 11.83], [0.0, 4.41, 11.83], [2.23, 3.45, 11.83], [2.22, 0.96, 11.83], [4.29, 5.37, 11.83], [4.29, 7.85, 11.83], [1.03, 5.36, 13.53], [1.03, 7.86, 13.53], [5.49, 3.45, 13.53], [5.49, 0.95, 13.53], [3.26, 0.0, 13.59], [3.26, 4.41, 13.59], [5.13, 2.2, 14.15], [1.39, 6.61, 14.15], [3.63, 2.2, 14.28], [2.89, 6.61, 14.28], [0.0, 0.0, 15.52], [0.0, 4.41, 15.52], [3.76, 6.61, 15.52], [2.76, 2.2, 15.52], [0.77, 6.61, 15.52], [5.75, 2.2, 15.52], [4.47, 7.88, 15.52], [2.05, 0.94, 15.52], [2.05, 3.47, 15.52], [4.47, 5.34, 15.52], [2.89, 6.61, 16.75], [3.63, 2.2, 16.75], [1.39, 6.61, 16.88], [5.13, 2.2, 16.88], [3.26, 0.0, 17.44], [3.26, 4.41, 17.44], [5.49, 3.45, 17.5], [5.49, 0.95, 17.5], [1.03, 5.36, 17.5], [1.03, 7.86, 17.5], [4.29, 5.36, 19.19], [4.29, 7.86, 19.19], [2.23, 3.45, 19.19], [2.23, 0.95, 19.19], [0.0, 0.0, 19.24], [0.0, 4.41, 19.24], [1.87, 2.2, 19.8], [4.65, 6.61, 19.8], [0.37, 2.2, 19.94], [6.15, 6.61, 19.94], [3.26, 0.0, 21.17], [3.26, 4.41, 21.17], [0.5, 6.61, 21.17], [6.02, 2.2, 21.17], [4.03, 6.61, 21.17], [2.49, 2.2, 21.17], [1.21, 7.88, 21.17], [5.31, 0.94, 21.17], [5.31, 3.47, 21.17], [1.21, 5.34, 21.17], [6.15, 6.61, 22.4], [0.37, 2.2, 22.4], [4.65, 6.61, 22.54], [1.87, 2.2, 22.54], [0.0, 0.0, 23.1], [0.0, 4.41, 23.1], [2.23, 3.45, 23.15], [2.23, 0.95, 23.15], [4.29, 5.36, 23.15], [4.29, 7.86, 23.15], [1.03, 5.36, 24.84], [1.03, 7.86, 24.84], [5.47, 3.45, 24.83], [5.47, 0.95, 24.83], [3.26, 8.81, 24.89], [3.26, 4.41, 24.89], [5.12, 2.2, 25.43], [1.4, 6.61, 25.45], [3.6, 2.2, 25.56], [2.91, 6.61, 25.58], [-0.0, 8.81, 26.88], [-0.0, 4.41, 26.88], [3.75, 6.61, 26.82], [2.77, 2.2, 26.81], [0.77, 6.61, 26.82], [5.76, 2.2, 26.79], [4.46, 7.88, 26.85], [2.05, 0.94, 26.85], [2.05, 3.47, 26.84], [4.46, 5.34, 26.85], [2.88, 6.61, 28.01], [3.65, 2.2, 28.0], [1.41, 6.61, 28.16], [5.12, 2.2, 28.12], [3.24, 8.82, 28.77], [3.24, 4.4, 28.77], [5.52, 3.42, 28.8], [5.52, 0.99, 28.8], [1.01, 5.39, 28.85], [1.02, 7.83, 28.85], [3.26, 8.82, 52.44], [1.54, 6.61, 52.24], [6.52, 8.81, 52.59], [6.46, 6.61, 50.13], [4.76, 8.81, 50.12], [3.19, 2.2, 50.09], [3.18, 8.81, 47.72], [1.51, 2.2, 47.72], [6.41, 8.81, 47.72], [6.44, 6.61, 45.34], [4.77, 8.81, 45.34], [3.15, 6.61, 45.34], [3.18, 8.81, 42.96], [1.51, 6.61, 42.96], [6.41, 8.81, 42.96], [6.44, 6.61, 40.58], [4.77, 8.81, 40.57], [3.15, 6.61, 40.57], [3.18, 8.81, 38.19], [1.51, 6.61, 38.19], [6.41, 8.81, 38.19], [6.44, 6.61, 35.81], [4.77, 8.81, 35.81], [3.15, 6.61, 35.81], [3.23, 0.0, 33.47], [1.46, 6.61, 33.42], [6.49, 8.83, 33.36], [0.2, 6.61, 30.85], [4.75, 0.04, 31.38], [3.47, 6.61, 31.19], [3.26, 4.41, 52.44], [1.54, 2.2, 52.24], [6.52, 4.4, 52.59], [6.46, 2.2, 50.13], [4.76, 4.41, 50.12], [3.19, 6.61, 50.09], [3.18, 4.41, 47.72], [1.51, 6.61, 47.72], [6.41, 4.41, 47.72], [6.44, 2.2, 45.34], [4.77, 4.4, 45.34], [3.15, 2.2, 45.34], [3.18, 4.41, 42.96], [1.51, 2.2, 42.96], [6.41, 4.41, 42.96], [6.44, 2.2, 40.58], [4.77, 4.4, 40.57], [3.15, 2.2, 40.57], [3.18, 4.41, 38.19], [1.51, 2.2, 38.19], [6.41, 4.41, 38.19], [6.44, 2.2, 35.81], [4.77, 4.4, 35.81], [3.15, 2.2, 35.81], [3.23, 4.4, 33.47], [1.47, 2.2, 33.41], [6.49, 4.39, 33.36], [6.3, 2.2, 30.82], [4.75, 4.36, 31.38], [3.0, 2.2, 31.15]], "largest_force_eV_per_A": 0.226}, "notes_on_the_results": {"warnings": ["Alone, the slab of ThNiSn has states deep in its gap, as a face that isn't fully reconstructed does. Its bare levels, the dipole and the work may therefore be far from a real surface's, and so may the line-up where the crystals hardly bond.", "The joined cell has next to no gap in r²SCAN, so the offsets depend on how the states there are filled."]}, "run_times": ["structure search with the learned potential PET-MAD and D3 (180 atoms): 544 s on 16 vCPUs (AMD EPYC).", "r²SCAN+rVV10 potentials and edges of a bulk crystal in our DFT code, 2 runs (3 to 30 atoms): 6 to 10 s each on 16 vCPUs (AMD EPYC, Intel Xeon).", "HSE06 band edges of a bulk crystal in our DFT code (30 atoms): 8 s on 60 vCPUs (AMD EPYC).", "HSE06 band edges of a bulk crystal in our DFT code (3 atoms): 14 s on 16 vCPUs (AMD EPYC).", "r²SCAN+rVV10 relaxation of a slab in our DFT code, 3 runs (60 to 180 atoms): 72 to 1,194 s each on 16 vCPUs (AMD EPYC).", "r²SCAN+rVV10 single point of a slab in our DFT code, 3 runs (60 to 180 atoms): 145 to 307 s each on 16 vCPUs (Intel Xeon)."]}